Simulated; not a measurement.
{"formula": "FrTcF8", "space_group": "P4/nmm", "property": "relaxed structure and formation energy", "method": {"name": "r²SCAN", "program": "dft", "known_error": "On oxides and halides in our tests, it missed measured formation enthalpies by 0.07 eV per atom and volumes by 1% on average."}, "notes": ["The values with spin–orbit coupling rest on a further run, with no atom moved. All the others leave it out.", "The hull is built from a list of measured and predicted phases of these elements, in the same method. Most of those were relaxed by a learned potential and then loosely by DFT, which in a few left the potential's cell as it was.", "The density takes Tc's mass number as 98.", "A label such as F1 counts that element's sites, in the structure's order.", "The formation energy is relative to bcc Fr (a calculated form, as the solid has never been made), hcp Tc and F₂ molecules.", "Our list of phases has no other structure of this formula, so none was compared.", "Nearly all the compounds of Fr from which the hull is built are copies of like elements' compounds, so a missing competing phase is likelier than usual.", "The gap of a halide in r²SCAN is typically 25 to 35% too narrow, by our tests."], "structure": {"origin_choice": 2, "cell": {"a": 8.024, "c": 5.091}, "sites": [["Fr", "2a", 0.75, 0.25, 0], ["Tc", "2c", 0.25, 0.25, 0.3813], ["F", "8i", 0.25, 0.0506, 0.5789], ["F", "8j", 0.1095, 0.1095, 0.177]], "relaxed_in": "r²SCAN", "before_relaxation": {"source": "a guess, made by putting other elements into another crystal's structure, with its cell estimated from like compounds, by learned potentials and a fit to DFT's volumes", "space_group": "P4/nmm", "origin_choice": 2, "cell": {"a": 7.908, "c": 5.248}, "sites": [["Fr", "2a", 0.75, 0.25, 0], ["Tc", "2c", 0.25, 0.25, 0.3543], ["F", "8i", 0.25, 0.0452, 0.5461], ["F", "8j", 0.1058, 0.1058, 0.1543]]}}, "values": {"formation_energy_eV_per_atom": -2.221, "energy_above_hull_meV_per_atom": 0, "band_gap_eV": 1.24, "gap_is_direct": true, "least_direct_gap_eV": 1.24, "density_g_per_cm3": 4.79, "volume_Å3_per_atom": 16.39, "magnetic_order": "none", "formation_energy_with_spin_orbit_eV_per_atom": -2.221, "band_gap_with_spin_orbit_eV": 1.23, "least_direct_gap_with_spin_orbit_eV": 1.24, "dimensions_of_bonding": 3, "is_polar": false, "nearest_neighbours_Å": {"Tc–F": 1.89, "Fr–F": 3.23}, "neighbours": {"Fr": "12 F at 3.23 Å [4 more F at 3.81 Å]", "Tc": "8 F (4 at 1.89 and 4 at 1.90 Å) [TcF₈ square antiprism]", "F1": "1 Tc at 1.89 Å and 1 Fr at 3.23 Å", "F2": "1 Tc at 1.90 Å and 2 Fr at 3.23 Å"}, "lowest_mixture_of_other_formulas": [{"formula": "TcF7", "space_group": "P-1", "share_of_atoms": 0.6, "formation_energy_eV_per_atom": -1.948, "structure_is_by_analogy": true}, {"formula": "Fr2TcF7", "space_group": "C2/c", "share_of_atoms": 0.25, "formation_energy_eV_per_atom": -2.686, "structure_is_by_analogy": true}, {"formula": "FrF2", "space_group": "I4/mmm", "share_of_atoms": 0.15, "formation_energy_eV_per_atom": -1.992, "structure_is_by_analogy": true}], "energy_above_that_mixture_meV_per_atom": -82}, "notes_on_the_results": {"notes": ["DFT reaches this structure both by itself and after a learned potential has taken the relaxation's first steps. No distortion of lower symmetry was looked for, except any that an order of spins or orbitals brings, so the crystal may be unstable against one.", "The relaxed crystal is itself among the listed phases, one built by analogy with a form of CsReF₈.", "Technetium and francium have no stable isotopes, so this crystal is radioactive.", "No moments survive from a start with parallel spins.", "The band gap is direct, at M. The conduction bands are as low at Γ, to within 0.01 eV."]}, "run_times": {"relaxation_and_ground_state": ["The learned potential PET-MAD, first guess at the structure, which DFT may not use (20 atoms): 13 s on 4 vCPUs (Intel Xeon).", "r²SCAN single point, 4 runs (20 atoms): from 17 s (16 k-points) to 58 s (24 k-points, spin-polarised) on 4 vCPUs (Intel Xeon), summing to 2.8 min.", "r²SCAN relaxation, 2 runs (20 atoms, 24 k-points): 1.8 min (6 steps) and 2.3 min (9 steps) on 4 vCPUs (Intel Xeon).", "r²SCAN single point with band energies (20 atoms, 24 k-points, bands at 38 k-points): 9 s on 16 vCPUs (Intel Xeon).", "r²SCAN single point with band energies (20 atoms, 24 k-points, bands at 19 k-points): 25 s on 4 vCPUs (Intel Xeon).", "r²SCAN+SOC single point with band energies (20 atoms, 16 k-points, bands at 10 k-points): 46 s on 16 vCPUs (Intel Xeon).", "Together these used 44 vCPU-minutes."]}}